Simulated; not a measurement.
{"material": "amorphous Ge₁₂Sb₁₂Se₇₆", "family": "chalcogenide glasses", "design": {"Ge": 12, "As": 0, "Sb": 12, "Si": 0, "Ga": 0, "chalcogens": {"Se": 100}}, "nominal_atomic_percent": {"Ge": 12, "Sb": 12, "Se": 76.0}, "method": "One small cell of this glass. Two learned potentials were used, both NEPs fitted to r²SCAN-D3. The second is the first, fitted further with 1,739 structures of Sb with S, Se or Te. The second quenched this cell from the melt, at the density of its own larger glasses. The first's quench, which is also among the runs, only gave the glass's own record its density. r²SCAN-D3 in the DFT code relaxed the atoms without spin, with the volume held, and HSE06 was run on the result. A gap lies between a cell's highest filled and lowest empty levels at Γ. The gap without tail states leaves about four orbitals per hundred atoms out of each band. The formation energy is from the elements' crystals, with no correction. The quench is many orders of magnitude faster than any real melt's, and the glass has no hydrogen or pores, so a deposited film may be denser or lighter. This composition may crystallise or unmix when it is really melted. The potentials' structures are approximate, which can leave the gaps a little too narrow, and the second's haven't been compared with measurements.", "check_against_measurements": "None of these values has been checked against measurements.", "atoms_in_the_cell": {"Ge": 10, "Sb": 10, "Se": 63}, "shows_crystalline_order": false, "formation_energy_ev_per_atom": -0.103, "r2scan_gap_ev": null, "r2scan_gap_without_tail_states_ev": 1.786, "hse06_gap_ev": null, "hse06_gap_without_tail_states_ev": 2.353, "relaxation": {"converged": true, "largest_force_left_ev_per_angstrom": 0.036}, "structure_from_the_learned_potential": {"cubic_cell_side_angstrom": 13.933, "positions_angstrom": {"Ge": [[13.534, 3.445, 3.034], [8.452, 11.714, 4.187], [0.202, 11.767, 13.214], [3.106, 7.556, 2.175], [6.778, 0.784, 2.447], [9.199, 9.955, 7.721], [3.836, 1.936, 8.444], [0.879, 1.169, 12.211], [11.292, 4.266, 4.82], [4.164, 5.114, 9.774]], "Sb": [[6.017, 5.892, 1.902], [10.58, 13.548, 11.54], [12.31, 8.927, 7.163], [9.025, 9.044, 1.485], [0.254, 0.58, 8.416], [2.738, 9.041, 8.388], [7.5, 6.83, 8.983], [2.1, 3.712, 1.004], [12.639, 8.851, 12.807], [0.567, 5.76, 8.217]], "Se": [[10.47, 1.935, 12.756], [4.293, 13.535, 8.36], [5.92, 13.006, 1.036], [1.503, 11.636, 5.602], [2.564, 11.954, 13.528], [3.189, 9.76, 3.121], [13.164, 0.02, 13.502], [6.407, 10.798, 3.366], [5.024, 1.907, 3.619], [8.312, 13.582, 10.157], [10.302, 10.615, 3.237], [3.935, 10.722, 10.325], [11.114, 7.42, 1.492], [11.222, 10.755, 8.652], [9.33, 5.337, 3.993], [11.669, 2.193, 3.754], [1.056, 9.852, 4.127], [13.316, 5.413, 4.404], [2.725, 1.539, 13.644], [4.585, 5.183, 7.403], [5.805, 8.334, 6.279], [12.541, 2.116, 9.727], [1.703, 2.451, 3.274], [5.656, 3.67, 0.525], [0.887, 7.383, 13.232], [9.005, 3.748, 9.888], [13.163, 10.38, 0.902], [10.032, 5.722, 0.262], [3.16, 9.979, 12.364], [9.61, 5.981, 10.276], [9.74, 12.444, 13.751], [4.419, 10.155, 6.721], [8.49, 2.942, 12.02], [1.755, 13.823, 10.413], [4.576, 7.389, 0.34], [6.834, 8.622, 4.174], [8.076, 6.83, 13.592], [6.82, 12.465, 11.527], [10.866, 3.903, 7.107], [1.653, 7.327, 6.499], [5.515, 13.601, 6.336], [5.914, 0.217, 12.894], [5.511, 3.041, 7.174], [8.271, 11.838, 6.576], [7.78, 3.971, 5.115], [13.446, 3.764, 0.685], [2.101, 6.201, 10.292], [3.95, 0.106, 4.64], [3.944, 5.84, 3.574], [9.89, 8.072, 6.467], [8.678, 0.118, 3.691], [13.913, 3.18, 11.308], [5.807, 6.378, 10.937], [7.75, 9.365, 9.519], [9.57, 10.208, 13.101], [7.659, 2.646, 1.227], [9.019, 2.577, 6.554], [13.543, 10.728, 11.18], [12.774, 7.443, 9.232], [0.8, 7.126, 1.633], [1.755, 2.478, 7.448], [0.963, 10.927, 7.786], [4.123, 2.871, 10.604]]}}, "structure_relaxed_by_dft": {"cubic_cell_side_angstrom": 13.933, "positions_angstrom": {"Ge": [[0.032, 3.36, 3.215], [8.442, 11.327, 3.935], [0.037, 11.519, 12.866], [3.406, 7.932, 2.291], [6.734, 0.687, 2.744], [9.25, 9.518, 7.198], [3.635, 2.418, 8.747], [0.64, 1.204, 12.166], [11.518, 3.827, 5.029], [4.01, 5.801, 9.712]], "Sb": [[6.654, 5.965, 1.858], [10.451, 13.122, 11.721], [11.986, 8.121, 5.94], [9.162, 8.761, 1.868], [13.804, 1.17, 8.282], [1.383, 10.106, 7.977], [7.558, 6.778, 8.954], [2.091, 3.845, 0.682], [12.623, 8.35, 13.088], [1.073, 6.224, 7.421]], "Se": [[10.112, 1.567, 12.815], [4.24, 0.165, 9.195], [5.094, 13.374, 1.473], [2.079, 12.57, 4.745], [2.373, 12.045, 13.066], [3.486, 10.305, 2.303], [13.02, 13.722, 13.363], [6.987, 10.28, 2.448], [5.289, 1.473, 4.473], [7.966, 12.756, 10.632], [10.553, 10.384, 3.368], [5.036, 11.017, 10.765], [11.648, 7.117, 1.479], [11.47, 10.342, 7.218], [9.674, 4.553, 3.65], [12.479, 1.799, 4.21], [1.408, 11.167, 2.961], [13.366, 5.251, 4.572], [2.506, 1.435, 13.585], [4.492, 5.416, 7.388], [4.92, 8.625, 7.399], [12.375, 2.717, 9.821], [2.353, 3.056, 3.169], [5.553, 3.735, 1.029], [1.171, 7.216, 13.359], [8.631, 3.471, 9.939], [13.185, 10.259, 0.784], [10.392, 5.446, 0.342], [3.471, 10.122, 12.185], [9.471, 5.656, 10.302], [9.698, 12.04, 0.02], [3.914, 10.726, 7.684], [8.12, 2.503, 11.994], [1.227, 0.025, 10.171], [5.022, 7.515, 0.573], [5.55, 8.441, 5.161], [8.27, 6.243, 13.663], [6.778, 11.843, 12.407], [10.66, 3.484, 7.229], [1.309, 8.449, 5.999], [6.185, 0.113, 7.852], [5.593, 13.813, 13.21], [5.474, 3.28, 7.512], [7.789, 11.149, 6.239], [7.922, 4.117, 5.186], [13.431, 3.647, 0.943], [2.013, 7.119, 9.728], [5.221, 13.457, 5.76], [4.153, 6.748, 4.238], [9.38, 7.503, 6.005], [8.771, 13.666, 3.44], [13.787, 3.342, 11.564], [5.755, 6.908, 10.87], [8.475, 9.156, 9.426], [9.538, 9.745, 13.355], [7.511, 2.457, 1.358], [8.892, 2.274, 6.223], [13.192, 10.401, 11.035], [12.517, 6.618, 8.025], [1.275, 6.989, 1.779], [1.751, 2.674, 7.301], [0.603, 12.139, 6.493], [3.674, 3.688, 10.758]]}}, "notes_on_the_results": {"why_null": "Values of r2scan_gap_ev and hse06_gap_ev that aren't known to be sound are left out."}, "run_times": ["the first learned potential's quench at 0.5 K/ps in LAMMPS, 4 melts to a run, 4 runs (400 atoms): 5,148 to 5,183 s each on 4 vCPUs (AMD EPYC).", "the second learned potential's quench at 0.5 K/ps in LAMMPS, 16 melts to a run: 5,697 s on 16 vCPUs (AMD EPYC).", "the second learned potential's quench of small cells in LAMMPS, 6 cells to a run: 93 s on 8 vCPUs (Intel Xeon).", "r²SCAN-D3 relaxation of the atoms in the DFT code, 6 cells to a run: 1,415 s on 16 vCPUs (Intel Xeon).", "HSE06 single point, 6 cells to a run: 190 s on 16 vCPUs (Intel Xeon).", "r²SCAN-D3 single point, 6 cells to a run: 104 s on 16 vCPUs (AMD EPYC)."]}